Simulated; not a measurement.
{"formula": "PtSc7Br12", "space_group": "R-3", "property": "magnetic ground state among collinear orders", "method": {"name": "r²SCAN+rVV10", "program": "dft", "known_error": "On insulators without a U in our tests, it told rightly whether a magnet has a net moment or is an antiferromagnet in 124 of 135, missed measured ordered moments by 0.4 μB on average, and gave an order to 9 of 22 that really have none. Its competing phases and elements may have used any of our builds. Put on one zero, their energies agreed within 0.13 meV per atom in nine of ten, but about one magnetic run in fifty ended in another state."}, "notes": ["The moments are spins alone, and a site's is that within a sphere whose radius is about 0.4 of its atom's shortest bond.", "A label such as Sc1 counts that element's sites, in the structure's order.", "The values with spin–orbit coupling rest on a further run, with no atom moved and the spins started along c. All the others leave it out.", "Without a U, the gap in r²SCAN+rVV10 of a compound with moments on an open d shell can be several times too narrow."], "caution": "Some of these results are doubtful; see the notes after them.", "structure": {"cell": {"a": 13.921, "c": 9.49}, "sites": [["Pt", "3a", 0, 0, 0], ["Sc", "3b", 0, 0, 0.5], ["Sc", "18f", 0.0468, 0.1669, 0.8459], ["Br", "18f", 0.0216, 0.5862, 0.6604], ["Br", "18f", 0.0515, 0.1809, 0.3377]], "relaxed_in": "r²SCAN+rVV10", "starting_structure": "a guess, made by putting other elements into another crystal's structure, and relaxing or resizing it with learned potentials"}, "values": {"magnetic_order": "ferromagnetic", "kind_of_order_is_decided_in_this_method": false, "net_moment_μB_per_formula_unit": 1.0, "magnetisation_T": 0.022, "site_moments_μB": {"Sc1": 0.54}, "with_spin_orbit": {"sizes_of_spin_moments_μB": {"Sc": {"from": 0.02, "to": 0.54}}, "net_spin_moment_μB_per_formula_unit": 1.0}, "without_it_on_the_same_k_points": {"sizes_of_spin_moments_μB": {"Sc": {"from": 0.02, "to": 0.54}}, "net_spin_moment_μB_per_formula_unit": 1.0}, "list_of_orders": [{"order": "parallel spins", "energy_meV_per_magnetic_atom": 0}, {"order": "spins opposed in 1/3 of the Sc1–Sc1 pairs at 8.64 Å", "energy_meV_per_magnetic_atom": 0.1}, {"order": "spins opposed in 2/3 of the Sc1–Sc1 pairs at 8.64 Å", "energy_meV_per_magnetic_atom": 0.4}, {"order": "spins opposed in all of the Sc1–Sc1 pairs at 8.64 Å", "energy_meV_per_magnetic_atom": 0.5}]}, "ground_state": {"method": "r²SCAN+rVV10", "program": "dft", "energy_above_hull_meV_per_atom": 0}, "notes_on_the_results": {"notes": ["By their coarse meshes of k-points, the list's energies can be several meV off.", "The magnetic order is undecided, since the lowest states are too close to rank with confidence. One of them has opposed spins and no net moment, and the values are for another. The spins lie 8.6 Å or more apart and hardly couple, so they would be paramagnetic at all but the lowest temperatures.", "This is the lowest state found from five collinear starts. The list's distances and energies, per magnetic atom, are from rougher runs with fewer k-points, on the structure relaxed from parallel spins. With the full k-points, and relaxed only where that promised a gain, the best other state lies 0.1 meV per magnetic atom higher. The list leaves out the state without moments, which lies at +222. The atoms that count as magnetic here are 1/7 of the Sc."]}}